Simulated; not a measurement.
{"formula": "Na9GdGe4S12", "space_group": "C2", "property": "Bader charges", "method": {"name": "r²SCAN, with Bader's analysis of the density", "program": "our DFT code", "known_error": "In our tests on over 100 crystals, our DFT code's and VASP's mean charges of an element differed by 0.01 e in the median, and by about 0.3 e at most, in perchlorates, where our DFT code's match a calculation with all the electrons."}, "notes": ["A Bader charge is not an oxidation state: in a salt it's usually smaller, and in an alloy it also counts how the atoms share the space.", "Our own script averages the atoms' charges, and gives any maximum of the density on a bond between two like atoms of a non-metal or metalloid to those atoms.", "The remaining notes are on the crystal's structure and ground state.", "The gap in r²SCAN is typically 20 to 30% too narrow, by our tests.", "r²SCAN can choose the wrong magnetic order, or give one to a crystal that really has none."], "caution": "The crystal's structure or ground state is in some doubt; see the notes after the results.", "structure": {"cell": {"a": 13.527, "b": 11.732, "c": 7.614, "beta": 105.58}, "sites": [["Na", "2a", 0, 0, 0], ["Na", "2a", 0, 0.3577, 0], ["Na", "2b", 0, 0.8679, 0.5], ["Na", "4c", 0.2427, 0.1846, 0.2373], ["Na", "4c", 0.2426, 0.0203, 0.747], ["Na", "4c", 0.2437, 0.8331, 0.246], ["Gd", "2b", 0, 0.4992, 0.5], ["Ge", "4c", 0.0268, 0.1753, 0.3627], ["Ge", "4c", 0.0312, 0.6814, 0.8652], ["S", "4c", 0.1079, 0.6707, 0.3732], ["S", "4c", 0.1119, 0.1818, 0.8681], ["S", "4c", 0.1204, 0.3393, 0.3813], ["S", "4c", 0.1227, 0.5225, 0.8579], ["S", "4c", 0.1241, 0.8352, 0.8713], ["S", "4c", 0.1273, 0.0262, 0.3685]], "relaxed_in": "r²SCAN", "starting_structure": "a guess, made by putting other elements into another crystal's structure, and relaxing or resizing it with learned potentials"}, "values": {"mean_charges_e": {"Na": 0.87, "Gd": 1.96, "Ge": 1.07, "S": -1.17}, "mean_basin_volumes_Å3": {"Na": 9.7, "Gd": 17.0, "Ge": 14.5, "S": 35.0}}, "ground_state": {"method": "r²SCAN", "program": "our DFT code", "energy_above_hull_meV_per_atom": 0, "magnetic_order": "ferromagnetic", "kind_of_order_is_decided_in_this_method": false}, "notes_on_the_results": {"notes": ["The remaining notes are on the crystal's structure and ground state.", "The magnetic order is undecided, since the lowest states are too close to rank with confidence. The spins lie 7.6 Å or more apart and hardly couple, so they would be paramagnetic at all but the lowest temperatures."]}, "run_times": {"this_property": ["Our DFT code, r²SCAN single point with Bader charges (26 atoms, 80 k-points, spin-polarised): 2.4 min on 16 vCPUs (Intel Xeon)."]}}